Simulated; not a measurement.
{"reaction": "PtF6 + CH3SH → Pt(CH3S)F5 + HF", "what": "Protolysis in the gas: the CH3S of CH3SH takes the place of F on Pt, and that leaves with its H.", "about": "One reaction of two uncharged molecules in the gas. The first is a precursor for atomic layer or chemical vapour deposition, a fragment of one or the product of its earlier exchanges, and the other a co-reactant, etchant, by-product or radical that it may meet. Such reactions run where doses overlap, and are only analogues of those on a surface. The reaction was listed by rule, so the same pair may react faster in another way, and its molecules may never have been made. Each is taken as a monomer, though some, such as BH3 and many of Al's, dimerise. Formulas show which atoms are joined, and no multiple bonds.", "method": {"program": "PySCF 2.15.1, in Gaussian basis sets with density fitting. Elements beyond Kr have scalar-relativistic core potentials, and lighter ones no relativity.", "search": "The learned potential OrbMol-v2 searched each molecule's shapes, conformers and spins. It sought the path from random guesses with the bonds half made, and by drawing the free molecules together, and followed each saddle down on both sides. Isomers of one complex are taken to interconvert freely.", "structures": "The lowest few forms of each molecule and the lowest path's saddles were relaxed in ωB97X-D3(BJ), in def2-TZVP with def2-SVP on C and H. So were that path's intermediates, and the reactants' complex and the deepest one where the potential binds them by over 34 kJ/mol, in one whole spin. That functional also gave the harmonic vibrations (by finite differences), the dipoles, the Mayer bond orders and the Hirshfeld charges, whose free atoms are spherical, spin-restricted Hartree–Fock ones.", "energies": "Single points on those structures in def2-TZVPD, with no counterpoise correction. ωB97M-V is the main method, and each molecule has the spin that is lowest in it. Open shells are unrestricted, and so is a singlet saddle, pair's complex or molecule with a partly filled d shell, where ωB97X-D3(BJ) finds that lower. Those states were tested for stability only in that functional, from which the others start. The d⁰ molecules of Cr, Ru and Os were tested too, unless a doubt says otherwise, but are taken as open shells only where all four functionals prefer that by 8 kJ/mol or more, since exact exchange favours it. Other singlet molecules are restricted and untested. r²SCAN has no exact exchange, and usually puts barriers too low. Spin–orbit coupling is left out, but for the levels of free O, OH and halogen atoms, which are from separate first-order PBE0 runs in our DFT code.", "CCSD(T)": "On restricted Hartree–Fock orbitals with a frozen core, in def2-TZVPP, plus MP2's change on going to def2-QZVPP. It isn't extrapolated to a complete basis. Transition metals' outer s and p shells, and the d shells of Ga to Br and In to I, are correlated in these valence bases with no counterpoise correction, which overbinds their saddles and complexes (by up to 26 kJ/mol, or 39%, in a few tests in MP2).", "thermal_terms": "Ideal gases at 1 bar, of rigid rotors with unscaled harmonic vibrations, each in one conformer. The entropy of modes under about 100 cm⁻¹ is damped by Grimme's formula. All the methods share these terms.", "rates": "Transition-state theory from the free reactants over each saddle, with Eckart's tunnelling. That is in series with their meeting, as hard spheres 5 Å across, and with the products' parting, by detailed balance with such a meeting (or for a single product, with its falling apart at kT/h). They're forward rates, in the limit of high pressure, with any complex in a steady state. An error of 10 kJ/mol changes one eightfold at 300 °C. The shared entropies' error can be tenfold too, and isn't in the spread."}, "known_errors": ["Against measurements on small molecules, ωB97M-V missed three of our five marks. Its reaction enthalpies are off by 7 kJ/mol on average (8%) in 27 cases with no transition metal, which passed, and by 20 (24%) in 14 with one, which missed. Its 16 rates of abstraction are off threefold on average, which passed. Its 12 other rates are off twentyfold, and their changes between like cases by 106%, which missed. The worst are its only two of transition metals: Ti(NMe2)4 with NH3 is ten million times too slow, for no known reason, and Fe(CO)4 with H2, which changes spin, 20,000 times too fast. Its 20 activation energies are off by 7 kJ/mol (42%), which missed. In that order CCSD(T), which lacks that Ti case, is off by 6%, 16%, elevenfold, eightfold and 21%. Four more cases have no calculated rate. Nearly all the rates are of silanes and germanes, and none is of Mo, W, Ru, Rh or Ir, nor of an exchange between centres, a silylation, an addition to an oxo or a transfer of O.", "In 47 random cases with a rate, most of them small, a separate search from other random starts gave one over ten times higher in 1 (2%), by 300,000 times, and over ten times lower in 2.", "DFT refines only the potential's lowest saddle for a stage, unless that fails. "], "caution": "Some of these results are doubtful; see the notes after them.", "molecules": {"PtF6": {"spin": "triplet", "other_spins_over_it_kJ_mol": {"singlet, as one determinant that mixes spins (⟨S²⟩ is 1.00 in ωB97M-V), so the pure spin's gap can be twice this": {"ωB97M-V": 18.5, "PW6B95-D3(BJ)": 15.6, "PBE0-D3(BJ)": 16.4, "r²SCAN-D4": 15.9}}, "reacting_bonds": ["Pt–F 1.82 Å, order 0.93"], "charges_e": ["Pt +1.05"], "dipole_D": 0.0, "symmetry_number": 24}, "CH3SH": {"spin": "singlet", "reacting_bonds": ["H–S 1.34 Å, order 0.98"], "dipole_D": 1.59, "symmetry_number": 1}, "Pt(CH3S)F5": {"spin": "triplet", "reacting_bonds": ["Pt–S 2.30 Å, order 0.76"], "charges_e": ["Pt +0.83"], "dipole_D": 8.6, "symmetry_number": 1}, "HF": {"spin": "singlet", "reacting_bonds": ["H–F 0.93 Å, order 0.97"], "dipole_D": 1.9, "symmetry_number": 1}}, "reaction_enthalpy_at_298_K_kJ_mol": {"ωB97M-V": -278.5, "PW6B95-D3(BJ)": -265.9, "PBE0-D3(BJ)": -261.8, "r²SCAN-D4": -221.2, "CCSD(T)": -283.6, "range": "62.4 kJ/mol, 24% of their mean size", "signs": "agree"}, "of_which_zero_point_kJ_mol": -3.0, "reaction_entropy_at_298_K_J_mol_K": 2.5, "ωB97M-V_reaction_free_energy_at_1_bar_kJ_mol": {"100 °C": -279.1, "200 °C": -279.2, "300 °C": -279.4, "400 °C": -279.7}, "paths": [{"whole_spin": "triplet", "tries": 192, "path": "The lowest found. A lower one may exist.", "stages": [{"no_saddle_in_DFT": "The potential has one between the reactants' complex and an intermediate. DFT converged no saddle from it.", "electronic_energy_of_the_potentials_saddle_over_the_free_reactants_kJ_mol": {"ωB97M-V": -201.9, "PW6B95-D3(BJ)": -179.7, "PBE0-D3(BJ)": -177.2, "r²SCAN-D4": -142.6, "range": "59.3 kJ/mol, 34% of their mean size", "signs": "agree"}}, {"saddle_between": "an intermediate that of the reacting bonds has only the old Pt–F and the new H–F and the products' complex, by descents in DFT", "imaginary_mode_cm-1": "182i", "enthalpy_over_the_free_reactants_at_298_K_kJ_mol": {"ωB97M-V": -213.7, "PW6B95-D3(BJ)": -190.8, "PBE0-D3(BJ)": -172.4, "r²SCAN-D4": -124.4, "range": "89.3 kJ/mol, 51% of their mean size", "signs": "agree"}, "of_which_zero_point_kJ_mol": 0.0, "entropy_at_298_K_J_mol_K": -123.9, "parting": ["Pt–F 2.45 Å, order 0.20", "H–S 3.44 Å, order 0.00"], "forming": ["Pt–S 2.62 Å, order 0.36", "H–F 0.99 Å, order 0.78"], "other_bonds_between_the_two": ["F–S 2.22 Å, order 0.28", "F–H 1.48 Å, order 0.18"], "charge_on_the_first_reactants_atoms_e": -0.67, "spin_on_them": 0.5, "structure_Å": "Pt 0.00 0.00 0.00; F -0.07 -1.70 -0.89; F -1.55 1.02 -1.61; F 1.64 -0.41 0.76; F -0.73 -0.80 1.64; F -0.07 1.73 0.85; F 0.76 0.79 -1.58; C -2.99 0.93 1.28; H -3.70 1.50 0.67; H -2.09 1.52 1.49; H -3.47 0.60 2.22; S -2.54 -0.52 0.39; H -0.63 1.13 -1.94"}], "lowest_complexes_found": [{"what": "the products' complex", "enthalpy_over_the_free_reactants_at_298_K_kJ_mol": {"ωB97M-V": -315.0, "PW6B95-D3(BJ)": -298.7, "PBE0-D3(BJ)": -295.4, "r²SCAN-D4": -256.1, "range": "58.9 kJ/mol, 20% of their mean size", "signs": "agree"}, "entropy_at_298_K_J_mol_K": -123.3, "parting": ["Pt–F 3.44 Å, order 0.04", "H–S 2.84 Å, order 0.00"], "forming": ["Pt–S 2.31 Å, order 0.76", "H–F 0.95 Å, order 0.89"], "other_bonds_between_the_two": ["F–S 4.22 Å, order 0.15"], "charge_on_the_first_reactants_atoms_e": -0.55, "spin_on_them": 1.09}, {"what": "an intermediate that of the reacting bonds has only the old Pt–F and the new H–F", "enthalpy_over_the_free_reactants_at_298_K_kJ_mol": {"ωB97M-V": -297.3, "PW6B95-D3(BJ)": -261.4, "PBE0-D3(BJ)": -238.0, "r²SCAN-D4": -172.2, "range": "125.1 kJ/mol, 52% of their mean size", "signs": "agree"}, "entropy_at_298_K_J_mol_K": -121.3, "parting": ["Pt–F 2.12 Å, order 0.34", "H–S 4.89 Å, order 0.00"], "forming": ["Pt–S 3.36 Å, order 0.00", "H–F 1.00 Å, order 0.77"], "other_bonds_between_the_two": ["F–S 2.33 Å, order 0.22", "F–S 2.39 Å, order 0.18", "F–H 1.53 Å, order 0.18"], "charge_on_the_first_reactants_atoms_e": -0.71, "spin_on_them": 0.29}, {"what": "the reactants' complex", "enthalpy_over_the_free_reactants_at_298_K_kJ_mol": {"ωB97M-V": -217.0, "PW6B95-D3(BJ)": -193.7, "PBE0-D3(BJ)": -191.4, "r²SCAN-D4": -149.3, "range": "67.7 kJ/mol, 36% of their mean size", "signs": "agree"}, "entropy_at_298_K_J_mol_K": -123.5, "parting": ["Pt–F 2.04 Å, order 0.42", "H–S 1.67 Å, order 0.49"], "forming": ["Pt–S 3.95 Å, order 0.00", "H–F 1.11 Å, order 0.49"], "charge_on_the_first_reactants_atoms_e": -0.45, "spin_on_them": 1.0}]}], "rates": {"°C": [100, 200, 300, 400], "log10_rate_constant_cm3_per_molecule_and_s": {"ωB97M-V": [-9.5, -9.4, -9.4, -9.3], "PW6B95-D3(BJ)": [-9.5, -9.4, -9.4, -9.3], "PBE0-D3(BJ)": [-9.5, -9.4, -9.4, -9.3], "r²SCAN-D4": [-9.5, -9.4, -9.4, -9.3], "range": [0.0, 0.0, 0.0, 0.0]}, "ωB97M-V_log10_chance_per_collision": [0.0, 0.0, 0.0, 0.0], "ωB97M-V_limited_at_300_°C_by": "the reactants' meeting, so this is only a ceiling, and the need to line up can make the real rate far lower", "ωB97M-V_tunnelling_factor_at_the_highest_saddle": [1.0, 1.0, 1.0, 1.0]}, "doubts": ["An open 5d shell has strong spin–orbit coupling, which is left out, and can move these energies by tens of kJ/mol.", "Some of these results are doubtful; see the notes after them."], "notes_on_the_results": {"caution": ["No singlet minimum was found for Pt(CH3S)F5. In ωB97X-D3(BJ) every such start rearranged, the best to a form at least 188 kJ/mol lower, in which a new S–F bond has formed and a ligand has left the Pt. So the values below are for a high-lying triplet, and not for what the pair would really form."], "doubts": ["In ωB97X-D3(BJ) Pt(CH3S)F5 has a singlet form at least 188 kJ/mol lower, in which a new S–F bond has formed and a ligand has left the Pt, so it may not last.", "A stage of the triplet path has no saddle in DFT, and its rate takes that stage to be no bottleneck.", "Its highest saddle lies below the free reactants in electronic energy, where transition-state theory overstates the rate. No barrier was sought on the way into the complex before it."]}, "run_times": ["search over shapes, conformers and spins, with the learned potential OrbMol-v2, 4 runs (2 to 11 atoms): 12 to 49 s each on 4 vCPUs (AMD EPYC, Intel Xeon).", "ωB97X-D3(BJ) relaxations and vibrations, and single points in four functionals, in PySCF (7 atoms): 4,288 s on 16 vCPUs (AMD EPYC).", "ωB97X-D3(BJ) relaxations and vibrations, and single points in four functionals, in PySCF, 2 runs (2 to 6 atoms): 10 to 39 s each on 4 vCPUs (AMD EPYC).", "ωB97X-D3(BJ) relaxations and vibrations, and single points in four functionals, in PySCF (11 atoms): 3,418 s on 8 vCPUs (AMD EPYC).", "search for a reaction's path, with the learned potential OrbMol-v2, 2 runs (13 atoms): 335 to 628 s each on 16 vCPUs (AMD EPYC, Intel Xeon).", "ωB97X-D3(BJ) saddle search and vibrations, and single points in four functionals, in PySCF, 2 runs (13 atoms): 4,425 to 5,707 s each on 16 vCPUs (AMD EPYC).", "ωB97X-D3(BJ) relaxation of a complex, its vibrations, and single points in four functionals, in PySCF, 3 runs (13 atoms): 1,805 to 4,364 s each on 16 vCPUs (AMD EPYC, Intel Xeon).", "CCSD(T) in a triple-zeta basis, and MP2 in that and a quadruple-zeta one, in PySCF (7 atoms): 3,444 s on 16 vCPUs (AMD EPYC).", "CCSD(T) in a triple-zeta basis, and MP2 in that and a quadruple-zeta one, in PySCF, 2 runs (2 to 6 atoms): 4 to 28 s each on 4 vCPUs (AMD EPYC).", "CCSD(T) in a triple-zeta basis, and MP2 in that and a quadruple-zeta one, in PySCF (11 atoms): 14,396 s on 32 vCPUs (AMD EPYC)."]}